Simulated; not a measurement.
{"material": "Pm-3m FeNi₃(111) on P6₃/mmc Al₅C₃N(0001)", "family": "metals on semiconductors and insulators", "design": {"substrate": "Al5C3N", "film": "FeNi3", "fit": 1}, "method": "One abrupt interface between two stoichiometric slabs in vacuum, at 0 K, with the film strained to the substrate. Each crystal was relaxed beforehand in r²SCAN+rVV10 in VASP. The learned potential PET-MAD ranked its faces and endings, and with D3 chose the arrangement, and but for a ferromagnet set the film's thinning and inner displacements and each slab's far face, which DFT holds as they are. r²SCAN+rVV10 in our DFT code (PAW, 480 eV, dipole correction) relaxed up to 6 Å on each side of the interface, and the same atoms of each slab alone, for up to three pairs of endings. The values are those of the pair with the highest work of separation less what its two cuts cost in the potential. Band edges are those of the unstrained bulk crystals in HSE06, plus any spin–orbit shift from r²SCAN in VASP, lined up by the atoms' potentials in each slab's middle, and followed to the interface along any field there.", "check_against_measurements": {"summary": "The barriers were compared with published measurements on 249 pairs, whatever face was measured and with a pair's two barriers related by its measured gap, and were 0.45 eV off for electrons and 0.53 for holes (root mean square), with the largest misses on wide gaps. Their differences between two substrates under one metal beat predicting none, though for electrons only narrowly without the gaps of over 5 eV, but those between two metals on one substrate didn't: they were 0.44 eV off against 0.38, though 70% of those measured at 0.2 eV or more had the right sign. The works were compared with those of 62 pairs, mostly from liquid drops on ceramics or glass and then raised by 28% (the median by which the solid metals' calculated surface energies exceed their liquids' measured surface tensions), and were 0.76 J/m² too high on average, most of all on nitrides, SiC and diamond, and their differences were worse than predicting none (1.04 against 0.54 J/m²). The dipole is unchecked. Where two metals' barriers were calculated to differ by 0.65 eV or more, the measured difference was typically a third of that, so a ranking of metals is the calculation's, and may not hold in real contacts. The 25 electron barriers that were calculated at 0.6 eV or less, with 1.5 eV or more for holes, were 0.5 eV too low on average. About a fifth of the library was added after this comparison: most of its magnets, ordered alloys and semimetals, every crystal of over 24 atoms, and those with Pr, Nd or a noble gas. Eleven electron barriers with those metals, seven of them Cr's, were then 0.77 eV off, or 0.43 without Cr on BN, which was 2.2 eV too low. Three more were stopped unfinished.", "properties": {"electron barrier": {"bar": "missed, with an error in a change of substrate of 0.63 eV, against a bar of 0.40 and 1.31 for predicting no change", "least_change_taken_as_resolved": "0.65 eV"}, "hole barrier": {"bar": "missed, with an error in a change of substrate of 0.80 eV, against a bar of 0.40 and 1.71 for predicting no change", "least_change_taken_as_resolved": "0.8 eV"}}, "failed": {"a barrier's change between two metals on one substrate": "an error of 0.44 eV, against a bar of 0.40 and 0.38 for predicting no change", "work of separation": "an error in a change of 1.04 J/m², against a bar of 0.45 and 0.54 for predicting no change"}}, "known_limit": "Against measurements of liquid metals on crystals with a gap, this method's works of separation did worse than predicting no change. They are those of ideal, clean faces, and can be many times the measured ones, above all on diamond, SiC and nitrides. Where a line on other endings gives only their values, their warnings weren't printed. Such an ending may have a field, charge in its bands, next to no gap or rearranged atoms, as about half of those in a test of junctions did.", "warnings": ["Nothing tests whether the two crystals would react, or whether this interface could be grown. Other faces, endings or oxygen contents can give very different values."], "substrate": {"formula": "Al5C3N", "space_group": "P6_3/mmc", "lattice_lengths_A": [3.322, 3.322, 20.757], "face": "(0001)", "cells_in_the_ending": 1, "outer_planes_before_relaxing": "AlC, Al at 2.2 Å", "hse06_gap_eV": 2.3, "spin_orbit_coupling_included": false, "bare_ionisation_energy_eV": 4.83, "bare_electron_affinity_eV": 2.53}, "film": {"formula": "FeNi3", "space_group": "Pm-3m", "lattice_lengths_A": [3.505, 3.505, 3.505], "face": "(111)", "cells_in_the_ending": 1, "outer_planes_before_relaxing": "FeNi₃, FeNi₃ at 2.0 Å", "bare_work_function_eV": 5.06}, "fit": "3 cells of FeNi₃(111) on 7 of Al₅C₃N(0001), with [11-2] along [5-4-10], in 66.9 Å² and 198 atoms; the film is strained by +2.4% and +2.4% in the plane and −2.6% along its normal", "values": {"electron_barrier_eV": 0.66, "hole_barrier_eV": 1.64, "work_of_separation_J_per_m2": 1.82, "shortest_distance_across_A": 2.19, "interface_dipole_eV": 1.87}, "standard_errors": {}, "definitions": {"electron_barrier_eV": "The substrate's conduction edge less the Fermi level.", "hole_barrier_eV": "The Fermi level less the substrate's valence edge.", "work_of_separation_J_per_m2": "The energy to part the interface into two relaxed slabs, with the film still strained.", "shortest_distance_across_A": "The shortest distance between an atom of the substrate and one of the film.", "interface_dipole_eV": "How far joining raises the film's levels against the substrate's, from where a common vacuum level puts them."}, "search": ["the learned potential PET-MAD, with D3's dispersion, relaxed 32 placings of 2 pairs of endings, and has a work of separation of 1.91 J/m² for this one", "Al₅C₃N ends, before relaxing and in one cell of its face, in AlC, Al at 2.2 Å", "FeNi₃ ends, before relaxing and in one cell of its face, in FeNi₃, FeNi₃ at 2.0 Å", "the potential has no spin, and was given Cr in place of Fe", "in the search, ferromagnetic FeNi₃ kept its bulk's structure throughout"], "other_endings": ["in the same DFT with Al₅C₃N ending in AlN, AlC at 2.1 Å, which ranks 0.61 J/m² behind: electron barrier 0.55 eV, hole barrier 1.76 eV, dipole +1.55 eV and work of separation 1.21 J/m²"], "bonding": "shortest distance across 2.19 Å (Fe–C, the film's atom first); contacts within 1.17 times their covalent radii and 0.7 Å of both atoms' shortest: Fe–C 1.5 per nm² at 2.19 Å, Ni–Al 17.9 per nm² at 2.35–2.56 Å, Fe–Al 10.5 per nm² at 2.52–2.91 Å", "structure": {"cell_A": [[-1.661, 8.631, 0.0], [-6.645, -5.754, 0.0], [0.0, 0.0, 44.8]], "symbols": "Al N Al C Al C Al C Al Al N Al C Al C Al C Al Al N Al C Al C Al C Al Al N Al C Al C Al C Al Al N Al C Al C Al C Al Al N Al C Al C Al C Al Al N Al C Al C Al C Al Al N Al C Al C Al C Al Al N Al C Al C Al C Al Al N Al C Al C Al C Al Al N Al C Al C Al C Al Al N Al C Al C Al C Al Al N Al C Al C Al C Al Al N Al C Al C Al C Al Fe Ni Ni Ni Fe Ni Ni Ni Fe Ni Ni Ni Fe Ni Ni Ni Fe Ni Ni Ni Fe Ni Ni Ni Fe Ni Ni Ni Fe Ni Ni Ni Fe Ni Ni Ni Fe Ni Ni Ni Fe Ni Ni Ni Fe Ni Ni Ni Fe Ni Ni Ni Fe Ni Ni Ni Fe Ni Ni Ni Fe Ni Ni Ni Fe Ni Ni Ni Fe Ni Ni Ni", "substrate_atoms": 126, "positions_from_the_learned_potential_A": [[-3.32, -1.92, 7.17], [-4.98, -2.88, 7.03], [-4.98, -2.88, 9.06], [-3.32, -1.92, 9.38], [-3.32, -1.92, 11.29], [-4.98, -2.88, 12.28], [-4.98, -0.96, 13.27], [-4.98, -0.96, 15.19], [-4.98, -2.88, 15.48], [-4.98, -0.96, 17.47], [-4.98, -2.88, 17.47], [-4.98, -2.88, 19.46], [-4.98, -0.96, 19.75], [-4.98, -0.96, 21.65], [-4.98, -2.88, 22.66], [-3.33, -1.92, 23.62], [-3.35, -1.9, 25.55], [-4.97, -2.88, 25.8], [-4.98, 0.96, 7.17], [-6.64, -0.0, 7.03], [-6.64, -0.0, 9.06], [-4.98, 0.96, 9.38], [-4.98, 0.96, 11.29], [-6.64, 0.0, 12.28], [-6.64, 1.92, 13.27], [-6.64, 1.92, 15.19], [-6.64, 0.0, 15.48], [-6.64, 1.92, 17.47], [-6.64, 0.0, 17.47], [-6.64, 0.0, 19.46], [-6.64, 1.92, 19.75], [-6.65, 1.91, 21.67], [-6.66, -0.0, 22.66], [-4.98, 0.96, 23.61], [-4.99, 0.93, 25.54], [-6.66, -0.01, 25.8], [-1.66, 0.96, 7.17], [-3.32, -0.0, 7.03], [-3.32, -0.0, 9.06], [-1.66, 0.96, 9.38], [-1.66, 0.96, 11.29], [-3.32, 0.0, 12.28], [-3.32, 1.92, 13.27], [-3.32, 1.92, 15.19], [-3.32, 0.0, 15.48], [-3.32, 1.92, 17.47], [-3.32, 0.0, 17.47], [-3.32, 0.0, 19.46], [-3.32, 1.92, 19.75], [-3.33, 1.93, 21.65], [-3.32, 0.01, 22.66], [-1.72, 1.02, 23.64], [-1.65, 1.0, 25.62], [-3.33, 0.02, 25.8], [-3.32, 3.83, 7.17], [-4.98, 2.87, 7.03], [-4.98, 2.87, 9.06], [-3.32, 3.83, 9.38], [-3.32, 3.84, 11.29], [-4.98, 2.88, 12.28], [-4.98, 4.8, 13.27], [-4.98, 4.8, 15.19], [-4.98, 2.88, 15.48], [-4.98, 4.8, 17.47], [-4.98, 2.88, 17.47], [-4.98, 2.88, 19.46], [-4.98, 4.8, 19.75], [-4.97, 4.79, 21.65], [-4.98, 2.88, 22.66], [-3.32, 3.84, 23.64], [-3.32, 3.83, 25.56], [-4.94, 2.82, 25.87], [-6.64, 3.83, 7.17], [-8.3, 2.87, 7.03], [-8.3, 2.87, 9.06], [-6.64, 3.83, 9.38], [-6.64, 3.84, 11.29], [0.0, 0.0, 12.28], [-6.64, -3.84, 13.27], [-6.64, -3.84, 15.19], [0.0, 0.0, 15.48], [-6.64, -3.84, 17.47], [0.0, 0.0, 17.47], [0.0, 0.0, 19.46], [-6.64, -3.84, 19.75], [-6.64, -3.84, 21.67], [-0.0, 0.0, 22.76], [-6.56, 3.85, 23.64], [-6.62, 3.81, 25.62], [-0.0, 0.0, 25.46], [-6.64, -1.92, 7.17], [-1.66, 2.87, 7.03], [-1.66, 2.87, 9.06], [-6.64, -1.92, 9.38], [-6.64, -1.92, 11.29], [-1.66, 2.88, 12.28], [-1.66, 4.8, 13.27], [-1.66, 4.8, 15.19], [-1.66, 2.88, 15.48], [-1.66, 4.8, 17.47], [-1.66, 2.88, 17.47], [-1.66, 2.88, 19.46], [-1.66, 4.8, 19.75], [-1.67, 4.79, 21.65], [-1.67, 2.88, 22.66], [-6.65, -1.91, 23.62], [-6.62, -1.91, 25.54], [-1.64, 2.94, 25.88], [-1.66, 6.71, 7.17], [-3.32, 5.75, 7.03], [-3.32, 5.75, 9.06], [-1.66, 6.71, 9.38], [-1.66, 6.71, 11.29], [-3.32, 5.75, 12.28], [-1.66, -0.96, 13.27], [-1.66, -0.96, 15.19], [-3.32, 5.75, 15.48], [-1.66, -0.96, 17.47], [-3.32, 5.75, 17.47], [-3.32, 5.75, 19.46], [-1.66, -0.96, 19.75], [-1.66, -0.95, 21.67], [-3.33, 5.75, 22.66], [-1.69, 6.64, 23.64], [-1.7, 6.7, 25.63], [-3.4, 5.74, 25.87], [-2.78, 0.94, 37.77], [-6.1, -1.94, 37.77], [-1.94, 3.34, 37.77], [-0.28, 1.42, 37.77], [-0.56, 2.86, 35.8], [-3.88, -0.02, 35.8], [-1.39, 0.46, 35.8], [-3.05, 2.38, 35.8], [-3.33, 3.82, 33.83], [-1.67, 1.9, 33.83], [-4.16, 1.42, 33.83], [-0.84, 4.3, 33.83], [-2.78, 0.94, 31.86], [-6.1, -1.94, 31.86], [-1.94, 3.34, 31.86], [-0.28, 1.42, 31.86], [-0.56, 2.86, 29.89], [-3.88, -0.02, 29.89], [-1.39, 0.46, 29.89], [-3.05, 2.38, 29.89], [-3.33, 3.82, 27.92], [-1.67, 1.9, 27.92], [-5.82, -3.37, 27.92], [-0.84, 4.3, 27.92], [-6.1, 4.78, 37.77], [-2.78, 7.66, 37.77], [-3.61, -1.46, 37.77], [-3.61, 5.26, 37.77], [-3.88, 6.7, 35.8], [-7.2, 3.82, 35.8], [-4.71, 4.3, 35.8], [-4.71, -2.42, 35.8], [-4.99, -0.98, 33.83], [-4.99, 5.74, 33.83], [-5.82, -3.37, 33.83], [-2.5, -0.5, 33.83], [-6.1, 4.78, 31.86], [-2.78, 7.66, 31.86], [-3.61, -1.46, 31.86], [-3.61, 5.26, 31.86], [-3.88, 6.7, 29.89], [-7.2, 3.82, 29.89], [-4.71, 4.3, 29.89], [-4.71, -2.42, 29.89], [-4.99, -0.98, 27.92], [-4.99, 5.74, 27.92], [-2.5, 6.22, 27.92], [-2.5, -0.5, 27.92], [-1.11, 5.74, 37.77], [-4.44, 2.86, 37.77], [-6.93, 2.38, 37.77], [-5.27, 0.46, 37.77], [-5.54, 1.9, 35.8], [-2.22, 4.78, 35.8], [-6.37, -0.5, 35.8], [-1.39, 7.18, 35.8], [-1.67, 8.61, 33.83], [-6.65, 0.94, 33.83], [-2.5, 6.22, 33.83], [-5.82, 3.34, 33.83], [-1.11, 5.74, 31.86], [-4.44, 2.86, 31.86], [-6.93, 2.38, 31.86], [-5.27, 0.46, 31.86], [-5.54, 1.9, 29.89], [-2.22, 4.78, 29.89], [-6.37, -0.5, 29.89], [-1.39, 7.18, 29.89], [-1.67, 8.61, 27.92], [-6.65, 0.94, 27.92], [-4.16, 1.42, 27.92], [-5.82, 3.34, 27.92]], "relaxed_positions_A": [[-3.32, -1.92, 7.17], [-4.98, -2.88, 7.03], [-4.98, -2.88, 9.06], [-3.32, -1.92, 9.38], [-3.32, -1.92, 11.29], [-4.98, -2.88, 12.28], [-4.98, -0.96, 13.27], [-4.98, -0.96, 15.19], [-4.98, -2.88, 15.48], [-4.98, -0.96, 17.47], [-4.98, -2.88, 17.47], [-4.98, -2.88, 19.46], [-4.98, -0.96, 19.75], [-4.98, -0.96, 21.66], [-4.99, -2.88, 22.66], [-3.34, -1.93, 23.66], [-3.36, -1.94, 25.58], [-5.02, -2.91, 25.88], [-4.98, 0.96, 7.17], [-6.64, -0.0, 7.03], [-6.64, -0.0, 9.06], [-4.98, 0.96, 9.38], [-4.98, 0.96, 11.29], [-6.64, 0.0, 12.28], [-6.64, 1.92, 13.27], [-6.64, 1.92, 15.19], [-6.64, 0.0, 15.48], [-6.64, 1.92, 17.47], [-6.64, 0.0, 17.47], [-6.64, 0.0, 19.46], [-6.64, 1.92, 19.75], [-6.64, 1.92, 21.67], [-6.64, 0.01, 22.66], [-4.96, 0.95, 23.66], [-4.94, 0.94, 25.57], [-6.66, 0.04, 25.89], [-1.66, 0.96, 7.17], [-3.32, -0.0, 7.03], [-3.32, -0.0, 9.06], [-1.66, 0.96, 9.38], [-1.66, 0.96, 11.29], [-3.32, 0.0, 12.28], [-3.32, 1.92, 13.27], [-3.32, 1.92, 15.19], [-3.32, 0.0, 15.48], [-3.32, 1.92, 17.47], [-3.32, 0.0, 17.47], [-3.32, 0.0, 19.46], [-3.32, 1.92, 19.75], [-3.33, 1.92, 21.66], [-3.32, -0.01, 22.66], [-1.66, 0.98, 23.65], [-1.64, 1.0, 25.57], [-3.28, -0.01, 25.89], [-3.32, 3.83, 7.17], [-4.98, 2.87, 7.03], [-4.98, 2.87, 9.06], [-3.32, 3.83, 9.38], [-3.32, 3.84, 11.29], [-4.98, 2.88, 12.28], [-4.98, 4.8, 13.27], [-4.98, 4.8, 15.19], [-4.98, 2.88, 15.48], [-4.98, 4.8, 17.47], [-4.98, 2.88, 17.47], [-4.98, 2.88, 19.46], [-4.98, 4.8, 19.75], [-4.99, 4.8, 21.66], [-4.98, 2.87, 22.64], [-3.32, 3.84, 23.61], [-3.32, 3.84, 25.52], [-4.95, 2.84, 25.8], [-6.64, 3.83, 7.17], [-8.3, 2.87, 7.03], [-8.3, 2.87, 9.06], [-6.64, 3.83, 9.38], [-6.64, 3.84, 11.29], [0.0, 0.0, 12.28], [-6.64, -3.84, 13.27], [-6.64, -3.84, 15.19], [0.0, 0.0, 15.48], [-6.64, -3.84, 17.47], [0.0, 0.0, 17.47], [0.0, 0.0, 19.46], [-6.64, -3.84, 19.75], [-6.65, -3.83, 21.67], [-0.0, 0.0, 22.66], [-6.63, 3.83, 23.65], [-6.62, 3.8, 25.57], [-0.0, 0.0, 25.82], [-6.64, -1.92, 7.17], [-1.66, 2.87, 7.03], [-1.66, 2.87, 9.06], [-6.64, -1.92, 9.38], [-6.64, -1.92, 11.29], [-1.66, 2.88, 12.28], [-1.66, 4.8, 13.27], [-1.66, 4.8, 15.19], [-1.66, 2.88, 15.48], [-1.66, 4.8, 17.47], [-1.66, 2.88, 17.47], [-1.66, 2.88, 19.46], [-1.66, 4.8, 19.75], [-1.66, 4.8, 21.66], [-1.66, 2.88, 22.64], [-6.65, -1.89, 23.66], [-6.65, -1.87, 25.58], [-1.65, 2.92, 25.8], [-1.66, 6.71, 7.17], [-3.32, 5.75, 7.03], [-3.32, 5.75, 9.06], [-1.66, 6.71, 9.38], [-1.66, 6.71, 11.29], [-3.32, 5.75, 12.28], [-1.66, -0.96, 13.27], [-1.66, -0.96, 15.19], [-3.32, 5.75, 15.48], [-1.66, -0.96, 17.47], [-3.32, 5.75, 17.47], [-3.32, 5.75, 19.46], [-1.66, -0.96, 19.75], [-1.67, -0.96, 21.67], [-3.33, 5.75, 22.64], [-1.68, 6.71, 23.65], [-1.71, 6.71, 25.57], [-3.37, 5.74, 25.81], [-2.76, 0.94, 37.85], [-6.08, -1.94, 37.85], [-1.93, 3.34, 37.85], [-0.27, 1.42, 37.85], [-0.55, 2.86, 35.88], [-3.87, -0.02, 35.88], [-1.38, 0.46, 35.88], [-3.04, 2.38, 35.88], [-3.31, 3.82, 33.91], [-1.65, 1.9, 33.91], [-4.15, 1.42, 33.91], [-0.82, 4.3, 33.91], [-2.8, 0.97, 31.94], [-6.08, -1.95, 31.91], [-1.95, 3.33, 31.87], [-0.27, 1.43, 31.95], [-0.62, 2.84, 29.88], [-3.91, 0.03, 29.93], [-1.46, 0.5, 30.04], [-3.08, 2.39, 29.76], [-3.33, 3.82, 27.71], [-1.69, 1.7, 27.82], [-5.85, -3.39, 28.09], [-0.75, 4.24, 27.78], [-6.08, 4.77, 37.85], [-2.76, 7.65, 37.85], [-3.59, -1.46, 37.85], [-3.59, 5.25, 37.85], [-3.87, 6.69, 35.88], [-7.19, 3.82, 35.88], [-4.7, 4.3, 35.88], [-4.7, -2.42, 35.88], [-4.98, -0.98, 33.91], [-4.98, 5.73, 33.91], [-5.81, -3.38, 33.91], [-2.48, -0.5, 33.91], [-6.05, 4.79, 31.94], [-2.78, 7.65, 31.95], [-3.59, -1.45, 31.91], [-3.58, 5.24, 31.87], [-3.84, 6.65, 29.88], [-7.14, 3.85, 30.04], [-4.69, 4.32, 29.77], [-4.66, -2.41, 29.93], [-5.0, -0.98, 28.03], [-4.98, 5.85, 27.78], [-2.33, 6.3, 27.84], [-2.48, -0.51, 28.1], [-1.1, 5.73, 37.85], [-4.42, 2.86, 37.85], [-6.91, 2.38, 37.85], [-5.25, 0.46, 37.85], [-5.53, 1.9, 35.88], [-2.21, 4.77, 35.88], [-6.36, -0.5, 35.88], [-1.38, 7.17, 35.88], [-1.65, 8.61, 33.91], [-6.64, 0.94, 33.91], [-2.48, 6.21, 33.91], [-5.81, 3.34, 33.91], [-1.12, 5.69, 31.94], [-4.42, 2.88, 31.87], [-6.92, 2.37, 31.95], [-5.28, 0.46, 31.91], [-5.53, 1.96, 29.88], [-2.21, 4.74, 29.77], [-6.4, -0.54, 29.93], [-1.39, 7.1, 30.05], [-1.67, 8.61, 28.34], [-6.66, 0.97, 28.1], [-4.27, 1.38, 27.77], [-5.99, 3.45, 27.83]], "largest_force_eV_per_A": 0.031}, "run_times": ["structure search with the learned potential PET-MAD and D3 (198 atoms): 483 s on 16 vCPUs (AMD EPYC).", "r²SCAN+rVV10 potentials and edges of a bulk crystal in our DFT code (18 atoms): 10 s on 16 vCPUs (AMD EPYC).", "HSE06 band edges of a bulk crystal in our DFT code (18 atoms): 8 s on 16 vCPUs (AMD EPYC).", "r²SCAN+rVV10 relaxation of a slab in our DFT code, 5 runs (72 to 198 atoms): 36 to 1,095 s each on 16 vCPUs (AMD EPYC, Intel Xeon).", "r²SCAN+rVV10 single point of a slab in our DFT code, 2 runs (198 atoms): 385 to 459 s each on 60 vCPUs (AMD EPYC).", "r²SCAN+rVV10 single point of a slab in our DFT code, 3 runs (72 to 126 atoms): 49 to 238 s each on 16 vCPUs (AMD EPYC)."]}